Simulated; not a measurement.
{"property": "ideal shear strength", "host": "Al3Sc", "host_structure": "L1₂", "load": "shear on (1 1 0) along [0 0 1]", "series": ["Ideal strengths of L1₂ Al3Sc", "The ideal strength of L1₂ crystals in shear on (1 1 0) along [0 0 1]"], "definition": "The crystal's (1 1 0) planes, whose normal is z, are sheared evenly towards [0 0 1], which is x, with its atoms and the other five stresses relaxed. The ideal strength is the first peak of the true stress against the engineering strain, along a path that keeps the cell's periodicity and the symmetry that the load leaves. It is an upper bound for a crystal with no defects, and real ones usually fail far below it.", "method": "r²SCAN, PBEsol and RPBE each relaxed the crystal and followed its own path, in VASP 6.6.1 (a patched build), in a cell of 4 atoms with 2,662 k-points and Methfessel–Paxton smearing of 0.2 eV. All values are from plane waves to 600 eV and the PAW datasets Al and Sc_sv_GW. Stresses were corrected for the basis's Pulay stress. An optimiser of ours relaxed whatever the load's symmetry leaves free, until what was left should change the stress by about 1% or 0.02 GPa, though a point, even the peak, can be some 6% high where the crystal is about to give way. The highest point was then nudged, within that symmetry, and relaxed again more tightly. A fall of under 2% or 0.12 GPa isn't counted as a peak. The peak is the highest calculated point, so its strain can be off by half a step, and its stress can be about 2% low. The runs had no spin, and at the highest stress a start from parallel moments found no lower state. r²SCAN's path was tested near its highest stress, and further back if it was unstable there. The test took the phonons by finite displacements (Phonopy), at the 8 wavevectors of a supercell of 32 atoms with 128 k-points, and long waves in every direction from the elastic constants under that stress. It misses instabilities at other wavevectors, and any that has healed by that strain. Wavevectors are in the conventional cell's reciprocal vectors. A long wave's stiffness isn't given where a phonon at Γ is imaginary. There is no spin–orbit coupling, zero-point motion or temperature.", "known_errors": "On the cases calculated so far, the main method missed its check against published measurements, most of them taken from abstracts or at second hand: a crystal's lowest limit in shear differed from the stress at an indenter's first pop-in by 38% (1.9 GPa) at the median of 22 crystals, and was the higher in 12, and the order was right in 83% of the pairs whose measurements differ by over 30%. In a sample of cases, a finer k-mesh with less smearing moved most peaks by under 1%, but several metals' by up to 7%. Where a curve pauses, the mesh can also decide whether that pause counts as the first peak, and so change the value severalfold. Single points in a second code, our DFT code, on the same structures gave most peak stresses within 2%, and all over 1 GPa within 6%. A metal's first slope is less certain than its peak. ", "peak_stress_GPa": {"r2SCAN": 17.2, "PBEsol": 17.5, "RPBE": 14.7}, "agreement": "The methods span 2.8 GPa, or 17% of their mean size.", "strain_at_the_peak_percent": {"r2SCAN": 35.0, "PBEsol": 36.8, "RPBE": 35.0}, "how_the_path_ends": {"r2SCAN, PBEsol and RPBE": "The stress passes through a smooth peak."}, "earlier_instability": "In r²SCAN the path becomes unstable at about 22.7% strain and 14.5 GPa, which is 84% of its highest stress, by a soft phonon at Γ. Beyond that the crystal would leave this path. It may fail there, or turn into a less symmetric form that carries more, which wasn't followed.", "peak_stress_over_modulus_under_this_load_r2SCAN": 0.198, "unstrained_crystal": {"space_group": "Pm-3m (221)", "conventional_cell_to_which_the_indices_refer": {"r2SCAN": {"a_ang": 4.083}, "PBEsol": {"a_ang": 4.073}, "RPBE": {"a_ang": 4.136}}, "modulus_under_this_load_from_the_elastic_constants_r2SCAN_GPa": 87, "the_same_from_a_parabola_through_the_path's_first_three_points_r2SCAN_GPa": 88, "structure_r2SCAN": {"cell_ang": [[0.0, 2.887, 2.887], [0.0, -2.887, 2.887], [4.083, 0.0, 0.0]], "atoms_ang": ["Al 2.041 -1.443 1.443", "Al 2.041 1.443 1.443", "Al 0.000 0.000 2.887", "Sc 0.000 0.000 0.000"]}}, "path_r2SCAN": {"columns": ["strain_percent", "stress_GPa", "energy_meV_per_atom", "volume_change_percent", "strain_along_z_percent", "the_Al–Sc_bond_that_stretches_most_ang"], "rows": ["0.0 | 0.0 | 0.0 | 0.0 | 0.0 | 2.887", "1.4 | 1.22 | 0.9 | 0.0 | 0.0 | 2.902", "3.5 | 2.96 | 5.6 | 0.1 | 0.1 | 2.924", "7.0 | 5.65 | 21.7 | 0.6 | 0.2 | 2.965", "10.5 | 8.26 | 47.5 | 1.3 | 0.4 | 3.009", "14.0 | 10.7 | 82.8 | 2.3 | 0.9 | 3.056", "17.5 | 12.5 | 126.3 | 3.6 | 1.5 | 3.106", "21.0 | 13.9 | 175.9 | 5.3 | 2.3 | 3.157", "24.5 | 15.1 | 230.0 | 7.1 | 3.3 | 3.212", "28.0 | 16.3 | 287.9 | 9.2 | 4.4 | 3.269", "31.5 | 17.0 | 349.2 | 11.7 | 5.9 | 3.33", "35.0 | 17.2 | 414.6 | 14.6 | 8.0 | 3.389", "38.5 | 16.8 | 481.5 | 17.9 | 11.2 | 3.45"]}, "tests_of_stability_r2SCAN": {"columns": ["strain_percent", "lowest_phonon", "stiffness_of_the_softest_long_wave_GPa"], "rows": ["21.0 | 1.84 THz at Γ | 9.0", "24.5 | 1.92i THz at Γ | –", "28.0 | 3.09i THz at Γ | –", "31.5 | 3.80i THz at Γ | –"]}, "path_PBEsol_strain_percent_and_stress_GPa": "0.0 0.0; 1.4 1.13; 3.5 2.77; 7.0 5.29; 10.5 7.77; 14.0 10.1; 17.5 11.9; 21.0 13.3; 24.5 14.6; 28.0 15.9; 31.5 16.8; 35.0 17.4; 36.8 17.5; 37.6 17.5", "path_RPBE_strain_percent_and_stress_GPa": "0.0 0.0; 1.4 0.99; 3.5 2.41; 7.0 4.6; 10.5 6.76; 14.0 8.69; 17.5 10.2; 21.0 11.4; 24.5 12.5; 28.0 13.4; 31.5 14.2; 35.0 14.7; 38.5 14.5", "at_the_highest_stress_r2SCAN": {"space_group": "C2/m (12)", "stresses_xx_yy_zz_yz_xz_xy_GPa_tension_positive": [0.0, -0.01, -0.02, 0.0, 17.2, 0.0], "bonds_in_the_cell_with_their_lengths_unstrained_and_here_ang": ["4 Al–Al: 2.89 to 3.39", "4 Al–Sc: 2.89 to 3.39", "2 Al–Al: 2.89 to 3.28", "2 Al–Sc: 2.89 to 3.28", "2 Al–Al: 2.89 to 2.95", "2 Al–Sc: 2.89 to 2.95", "4 Al–Sc: 2.89 to 2.68", "4 Al–Al: 2.89 to 2.68"], "structure": {"cell_ang": [[1.01, 2.953, 3.119], [1.01, -2.953, 3.119], [4.234, 0.0, 0.0]], "atoms_ang": ["Al 2.622 -1.476 1.559", "Al 2.622 1.476 1.559", "Al 1.010 0.000 3.119", "Sc 0.000 0.000 0.000"]}}, "run_times": ["r²SCAN relaxation of the crystal, in VASP (4 atoms): 341 s on 16 vCPUs (AMD EPYC).", "r²SCAN relaxations along the path, in VASP, 3 runs (4 atoms): 501 to 1,398 s each on 16 vCPUs (AMD EPYC, Intel Xeon).", "r²SCAN single point at the peak, and a trial of moments, in VASP (4 atoms): 938 s on 16 vCPUs (AMD EPYC).", "r²SCAN phonons and stiffness of the unstrained crystal, in VASP (32 atoms): 1,133 s on 32 vCPUs (AMD EPYC).", "r²SCAN phonons and stiffness of the strained crystal, in VASP, 4 runs (32 atoms): 6,078 to 7,338 s each on 32 vCPUs (AMD EPYC).", "PBEsol relaxation of the crystal, in VASP (4 atoms): 27 s on 16 vCPUs (AMD EPYC).", "PBEsol relaxations along the path, in VASP, 2 runs (4 atoms): 341 to 1,303 s each on 16 vCPUs (AMD EPYC).", "RPBE relaxation of the crystal, in VASP (4 atoms): 42 s on 16 vCPUs (Intel Xeon).", "RPBE relaxations along the path, in VASP, 2 runs (4 atoms): 227 to 1,423 s each on 16 vCPUs (AMD EPYC)."]}